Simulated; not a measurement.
{"formula": "LiLaSiO4", "space_group": "P2_1/c", "property": "Bader charges", "method": {"name": "r²SCAN, with Bader's analysis of the density", "program": "our DFT code", "known_error": "In our tests on over 100 crystals, our DFT code's and VASP's mean charges of an element differed by 0.01 e in the median, and by about 0.3 e at most, in perchlorates, where our DFT code's match a calculation with all the electrons."}, "notes": ["Sites are numbered by element in the order of the structure's list, and are given only where an element's atoms differ by 0.05 e or more.", "A Bader charge is not an oxidation state: in a salt it's usually smaller, and in an alloy it also counts how the atoms share the space.", "Our own script averages the atoms' charges, and gives any maximum of the density on a bond between two like atoms of a non-metal or metalloid to those atoms.", "The remaining notes are on the crystal's structure and ground state.", "The gap in r²SCAN is typically 20 to 30% too narrow, by our tests."], "structure": {"cell": {"a": 5.602, "b": 6.43, "c": 11.29, "beta": 112.73}, "sites": [["Li", "4e", 0.0702, 0.1301, 0.4248], ["La", "4e", 0.4393, 0.6193, 0.6485], ["Si", "4e", 0.0858, 0.6533, 0.3558], ["O", "4e", 0.1651, 0.6629, 0.9641], ["O", "4e", 0.2046, 0.0625, 0.938], ["O", "4e", 0.2261, 0.143, 0.2234], ["O", "4e", 0.2272, 0.6621, 0.2528]], "relaxed_in": "r²SCAN", "starting_structure": "a guess, made by putting other elements into another crystal's structure, and relaxing or resizing it with learned potentials"}, "values": {"mean_charges_e": {"Li": 0.91, "La": 2.21, "Si": 3.3, "O": -1.6}, "charges_of_unlike_sites_e": {"O1": -1.64, "O2": -1.6, "O3": -1.58, "O4": -1.6}, "mean_basin_volumes_Å3": {"Li": 3.5, "La": 18.7, "Si": 2.8, "O": 17.0}}, "ground_state": {"method": "r²SCAN", "program": "our DFT code", "energy_above_hull_meV_per_atom": 22, "magnetic_order": "none"}, "run_times": {"this_property": ["Our DFT code, r²SCAN single point with Bader charges (28 atoms, 108 k-points): 19 s on 16 vCPUs (Intel Xeon)."]}}